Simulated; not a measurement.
{"reaction": "MoH2Cp2 + CH3 → MoHCp2 + CH4", "what": "Abstraction in the gas: CH3 takes H from Mo.", "abbreviations": {"Cp": "cyclopentadienyl, C5H5"}, "about": "One reaction of two uncharged molecules in the gas. The first is a precursor for atomic layer or chemical vapour deposition, a fragment of one or the product of its earlier exchanges, and the other a co-reactant, etchant, by-product or radical that it may meet. Such reactions run where doses overlap, and are only analogues of those on a surface. The reaction was listed by rule, so the same pair may react faster in another way, and its molecules may never have been made. Each is taken as a monomer, though some, such as BH3 and many of Al's, dimerise. Formulas show which atoms are joined, and no multiple bonds.", "method": {"program": "PySCF 2.15.1, in Gaussian basis sets with density fitting. Elements beyond Kr have scalar-relativistic core potentials, and lighter ones no relativity.", "search": "The learned potential OrbMol-v2 searched each molecule's shapes, conformers and spins. It sought the path from random guesses with the bonds half made, and by drawing the free molecules together, and followed each saddle down on both sides. Isomers of one complex are taken to interconvert freely.", "structures": "The lowest few forms of each molecule and the lowest path's saddles were relaxed in ωB97X-D3(BJ), in def2-TZVP with def2-SVP on C and H. So were that path's intermediates, and the reactants' complex and the deepest one where the potential binds them by over 34 kJ/mol, in one whole spin. That functional also gave the harmonic vibrations (by finite differences), the dipoles, the Mayer bond orders and the Hirshfeld charges, whose free atoms are spherical, spin-restricted Hartree–Fock ones.", "energies": "Single points on those structures in def2-TZVPD, with no counterpoise correction. ωB97M-V is the main method, and each molecule has the spin that is lowest in it. Open shells are unrestricted, and so is a singlet saddle, pair's complex or molecule with a partly filled d shell, where ωB97X-D3(BJ) finds that lower. Those states were tested for stability only in that functional, from which the others start. The d⁰ molecules of Cr, Ru and Os were tested too, unless a doubt says otherwise, but are taken as open shells only where all four functionals prefer that by 8 kJ/mol or more, since exact exchange favours it. Other singlet molecules are restricted and untested. r²SCAN has no exact exchange, and usually puts barriers too low. Spin–orbit coupling is left out, but for the levels of free O, OH and halogen atoms, which are from separate first-order PBE0 runs in our DFT code.", "thermal_terms": "Ideal gases at 1 bar, of rigid rotors with unscaled harmonic vibrations, each in one conformer. The entropy of modes under about 100 cm⁻¹ is damped by Grimme's formula. All the methods share these terms.", "rates": "Transition-state theory from the free reactants over each saddle, with Eckart's tunnelling. That is in series with their meeting, as hard spheres 5 Å across, and with the products' parting, by detailed balance with such a meeting (or for a single product, with its falling apart at kT/h). They're forward rates, in the limit of high pressure, with any complex in a steady state. An error of 10 kJ/mol changes one eightfold at 300 °C. The shared entropies' error can be tenfold too, and isn't in the spread."}, "known_errors": ["Against measurements on small molecules, ωB97M-V missed three of our five marks. Its reaction enthalpies are off by 7 kJ/mol on average (8%) in 27 cases with no transition metal, which passed, and by 20 (24%) in 14 with one, which missed. Its 16 rates of abstraction are off threefold on average, which passed. Its 12 other rates are off twentyfold, and their changes between like cases by 106%, which missed. The worst are its only two of transition metals: Ti(NMe2)4 with NH3 is ten million times too slow, for no known reason, and Fe(CO)4 with H2, which changes spin, 20,000 times too fast. Its 20 activation energies are off by 7 kJ/mol (42%), which missed. In that order CCSD(T), which lacks that Ti case, is off by 6%, 16%, elevenfold, eightfold and 21%. Four more cases have no calculated rate. Nearly all the rates are of silanes and germanes, and none is of Mo, W, Ru, Rh or Ir, nor of an exchange between centres, a silylation, an addition to an oxo or a transfer of O.", "In 47 random cases with a rate, most of them small, a separate search from other random starts gave one over ten times higher in 1 (2%), by 300,000 times, and over ten times lower in 2.", "DFT refines only the potential's lowest saddle for a stage, unless that fails. "], "molecules": {"MoH2Cp2": {"spin": "singlet", "reacting_bonds": ["Mo–H 1.67 Å, order 0.84"], "charges_e": ["Mo +0.35"], "dipole_D": 1.38, "symmetry_number": 2}, "CH3": {"spin": "doublet", "dipole_D": 0.0, "symmetry_number": 6}, "MoHCp2": {"spin": "doublet", "charges_e": ["Mo +0.36"], "dipole_D": 0.87, "symmetry_number": 2}, "CH4": {"spin": "singlet", "reacting_bonds": ["C–H 1.10 Å, order 1.00"], "dipole_D": 0.0, "symmetry_number": 12}}, "reaction_enthalpy_at_298_K_kJ_mol": {"ωB97M-V": -162.1, "PW6B95-D3(BJ)": -160.4, "PBE0-D3(BJ)": -155.0, "r²SCAN-D4": -139.5, "range": "22.6 kJ/mol, 15% of their mean size", "signs": "agree"}, "of_which_zero_point_kJ_mol": 14.2, "reaction_entropy_at_298_K_J_mol_K": 1.3, "ωB97M-V_reaction_free_energy_at_1_bar_kJ_mol": {"100 °C": -162.3, "200 °C": -161.7, "300 °C": -161.0, "400 °C": -160.0}, "paths": [{"whole_spin": "doublet", "tries": 224, "path": "The lowest found. A lower one may exist.", "stages": [{"imaginary_mode_cm-1": "235i", "enthalpy_over_the_free_reactants_at_298_K_kJ_mol": {"ωB97M-V": 5.7, "PW6B95-D3(BJ)": 0.8, "PBE0-D3(BJ)": -0.9, "r²SCAN-D4": 0.6, "range": "6.6 kJ/mol, of values near zero", "signs": "too near zero to tell"}, "of_which_zero_point_kJ_mol": 3.4, "entropy_at_298_K_J_mol_K": -113.8, "parting": ["Mo–H 1.70 Å, order 0.74"], "forming": ["C–H 1.98 Å, order 0.17"], "charge_on_the_first_reactants_atoms_e": 0.01, "spin_on_them": 0.18, "structure_Å": "Mo 0.00 0.00 0.00; C -0.51 -1.70 -1.41; H -0.91 -1.56 -2.41; C -1.26 -1.93 -0.23; H -2.35 -1.95 -0.16; C -0.36 -2.12 0.86; H -0.64 -2.30 1.89; C 0.97 -2.01 0.37; H 1.88 -2.15 0.95; C 0.88 -1.76 -1.04; H 1.72 -1.66 -1.73; C 1.54 1.21 -1.06; H 2.26 0.76 -1.75; C 1.74 1.41 0.35; H 2.62 1.15 0.92; C 0.58 2.08 0.84; H 0.41 2.37 1.87; C -0.32 2.28 -0.24; H -1.29 2.76 -0.17; C 0.26 1.74 -1.43; H -0.17 1.78 -2.42; H -1.63 0.36 0.10; H -0.34 0.08 1.67; C -0.66 0.14 3.62; H 0.34 -0.17 3.92; H -1.47 -0.60 3.64; H -0.93 1.19 3.69"}], "lowest_complexes_found": [{"what": "the reactants' complex", "enthalpy_over_the_free_reactants_at_298_K_kJ_mol": {"ωB97M-V": -5.2, "PW6B95-D3(BJ)": -5.2, "PBE0-D3(BJ)": -6.0, "r²SCAN-D4": -4.0, "range": "2.0 kJ/mol, of values near zero", "signs": "agree"}, "entropy_at_298_K_J_mol_K": -91.7, "parting": ["Mo–H 1.67 Å, order 0.84"], "forming": ["C–H 3.41 Å, order 0.00"], "charge_on_the_first_reactants_atoms_e": 0.01, "spin_on_them": 0.01}]}], "rates": {"°C": [100, 200, 300, 400], "log10_rate_constant_cm3_per_molecule_and_s": {"ωB97M-V": [-13.2, -13.0, -12.8, -12.6], "PW6B95-D3(BJ)": [-12.6, -12.4, -12.3, -12.3], "PBE0-D3(BJ)": [-12.3, -12.3, -12.2, -12.1], "r²SCAN-D4": [-12.5, -12.4, -12.3, -12.2], "range": [0.9, 0.7, 0.6, 0.5]}, "ωB97M-V_log10_chance_per_collision": [-4.0, -3.8, -3.6, -3.5], "ωB97M-V_limited_at_300_°C_by": "a saddle", "ωB97M-V_tunnelling_factor_at_the_highest_saddle": [1.0, 1.0, 1.0, 1.0]}, "run_times": ["search over shapes, conformers and spins, with the learned potential OrbMol-v2, 4 runs (4 to 23 atoms): 9 to 190 s each on 4 vCPUs (AMD EPYC, Intel Xeon).", "ωB97X-D3(BJ) relaxations and vibrations, and single points in four functionals, in PySCF, 2 runs (22 to 23 atoms): 2,501 to 4,331 s each on 8 vCPUs (AMD EPYC).", "ωB97X-D3(BJ) relaxations and vibrations, and single points in four functionals, in PySCF, 2 runs (4 to 5 atoms): 15 to 17 s each on 4 vCPUs (AMD EPYC).", "search for a reaction's path, with the learned potential OrbMol-v2, 2 runs (27 atoms): 532 to 892 s each on 16 vCPUs (Intel Xeon).", "ωB97X-D3(BJ) saddle search and vibrations, and single points in four functionals, in PySCF (27 atoms): 6,600 s on 8 vCPUs (AMD EPYC).", "ωB97X-D3(BJ) relaxation of a complex, its vibrations, and single points in four functionals, in PySCF (27 atoms): 8,002 s on 8 vCPUs (AMD EPYC)."]}